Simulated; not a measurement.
{"reaction": "WH3F3 + H2 → WH4F2 + HF", "what": "Hydrogenolysis in the gas: one H of H2 takes the place of F on W, and that leaves with the other.", "about": "One reaction of two uncharged molecules in the gas. The first is a precursor for atomic layer or chemical vapour deposition, a fragment of one or the product of its earlier exchanges, and the other a co-reactant, etchant, by-product or radical that it may meet. Such reactions run where doses overlap, and are only analogues of those on a surface. The reaction was listed by rule, so the same pair may react faster in another way, and its molecules may never have been made. Each is taken as a monomer, though some, such as BH3 and many of Al's, dimerise. Formulas show which atoms are joined, and no multiple bonds.", "method": {"program": "PySCF 2.15.1, in Gaussian basis sets with density fitting. Elements beyond Kr have scalar-relativistic core potentials, and lighter ones no relativity.", "search": "The learned potential OrbMol-v2 searched each molecule's shapes, conformers and spins. It sought the path from random guesses with the bonds half made, and by drawing the free molecules together, and followed each saddle down on both sides. Isomers of one complex are taken to interconvert freely.", "structures": "The lowest few forms of each molecule and the lowest path's saddles were relaxed in ωB97X-D3(BJ), in def2-TZVP with def2-SVP on C and H. So were that path's intermediates, and the reactants' complex and the deepest one where the potential binds them by over 34 kJ/mol, in one whole spin. That functional also gave the harmonic vibrations (by finite differences), the dipoles, the Mayer bond orders and the Hirshfeld charges, whose free atoms are spherical, spin-restricted Hartree–Fock ones. A structure that is marked as repeated is ωB97X-V's instead, as are its vibrations.", "energies": "Single points on those structures in def2-TZVPD, with no counterpoise correction. ωB97M-V is the main method, and each molecule has the spin that is lowest in it. Open shells are unrestricted, and so is a singlet saddle, pair's complex or molecule with a partly filled d shell, where ωB97X-D3(BJ) finds that lower. Those states were tested for stability only in that functional, from which the others start. The d⁰ molecules of Cr, Ru and Os were tested too, unless a doubt says otherwise, but are taken as open shells only where all four functionals prefer that by 8 kJ/mol or more, since exact exchange favours it. Other singlet molecules are restricted and untested. r²SCAN has no exact exchange, and usually puts barriers too low. Spin–orbit coupling is left out, but for the levels of free O, OH and halogen atoms, which are from separate first-order PBE0 runs in our DFT code.", "CCSD(T)": "On restricted Hartree–Fock orbitals with a frozen core, in def2-TZVPP, plus MP2's change on going to def2-QZVPP. It isn't extrapolated to a complete basis. Transition metals' outer s and p shells, and the d shells of Ga to Br and In to I, are correlated in these valence bases with no counterpoise correction, which overbinds their saddles and complexes (by up to 26 kJ/mol, or 39%, in a few tests in MP2).", "thermal_terms": "Ideal gases at 1 bar, of rigid rotors with unscaled harmonic vibrations, each in one conformer. The entropy of modes under about 100 cm⁻¹ is damped by Grimme's formula. All the methods share these terms.", "rates": "Transition-state theory from the free reactants over each saddle, with Eckart's tunnelling. That is in series with their meeting, as hard spheres 5 Å across, and with the products' parting, by detailed balance with such a meeting (or for a single product, with its falling apart at kT/h). They're forward rates, in the limit of high pressure, with any complex in a steady state. An error of 10 kJ/mol changes one eightfold at 300 °C. The shared entropies' error can be tenfold too, and isn't in the spread."}, "known_errors": ["Against measurements on small molecules, ωB97M-V missed three of our five marks. Its reaction enthalpies are off by 7 kJ/mol on average (8%) in 27 cases with no transition metal, which passed, and by 20 (24%) in 14 with one, which missed. Its 16 rates of abstraction are off threefold on average, which passed. Its 12 other rates are off twentyfold, and their changes between like cases by 106%, which missed. The worst are its only two of transition metals: Ti(NMe2)4 with NH3 is ten million times too slow, for no known reason, and Fe(CO)4 with H2, which changes spin, 20,000 times too fast. Its 20 activation energies are off by 7 kJ/mol (42%), which missed. In that order CCSD(T), which lacks that Ti case, is off by 6%, 16%, elevenfold, eightfold and 21%. Four more cases have no calculated rate. Nearly all the rates are of silanes and germanes, and none is of Mo, W, Ru, Rh or Ir, nor of an exchange between centres, a silylation, an addition to an oxo or a transfer of O.", "In 47 random cases with a rate, most of them small, a separate search from other random starts gave one over ten times higher in 1 (2%), by 300,000 times, and over ten times lower in 2.", "DFT refines only the potential's lowest saddle for a stage, unless that fails. "], "molecules": {"WH3F3": {"spin": "singlet", "reacting_bonds": ["W–F 1.82 Å, order 1.13"], "charges_e": ["W +0.69"], "dipole_D": 1.42, "symmetry_number": 1}, "H2": {"spin": "singlet", "reacting_bonds": ["H–H 0.76 Å, order 1.00"], "dipole_D": 0.0, "symmetry_number": 2}, "WH4F2": {"search": "This form is from a further search, which made its ligands change places. It's 38 kJ/mol under the first search's in ωB97M-V, from which the path was sought.", "spin": "singlet", "reacting_bonds": ["W–H 1.68 Å, order 0.91"], "charges_e": ["W +0.62"], "dipole_D": 0.8, "symmetry_number": 1}, "HF": {"spin": "singlet", "reacting_bonds": ["H–F 0.93 Å, order 0.97"], "dipole_D": 1.9, "symmetry_number": 1}}, "reaction_enthalpy_at_298_K_kJ_mol": {"ωB97M-V": 112.2, "PW6B95-D3(BJ)": 110.1, "PBE0-D3(BJ)": 100.6, "r²SCAN-D4": 125.0, "CCSD(T)": 108.3, "range": "24.4 kJ/mol, 22% of their mean size", "signs": "agree"}, "of_which_zero_point_kJ_mol": 16.2, "reaction_entropy_at_298_K_J_mol_K": 15.1, "ωB97M-V_reaction_free_energy_at_1_bar_kJ_mol": {"100 °C": 106.5, "200 °C": 105.2, "300 °C": 104.2, "400 °C": 103.3}, "paths": [{"whole_spin": "singlet", "tries": 192, "path": "The lowest found. A lower one may exist.", "stages": [{"saddle_between": "the reactants' complex and the products' complex, by descents in DFT", "imaginary_mode_cm-1": "622i", "enthalpy_over_the_free_reactants_at_298_K_kJ_mol": {"ωB97M-V": 109.8, "PW6B95-D3(BJ)": 117.6, "PBE0-D3(BJ)": 105.7, "r²SCAN-D4": 109.6, "CCSD(T)": 114.3, "range": "11.9 kJ/mol, 11% of their mean size", "signs": "agree"}, "of_which_zero_point_kJ_mol": 10.5, "entropy_at_298_K_J_mol_K": -123.9, "parting": ["W–F 2.25 Å, order 0.31", "H–H 1.16 Å, order 0.32"], "forming": ["W–H 1.92 Å, order 0.53", "H–F 1.09 Å, order 0.54"], "other_bonds_between_the_two": ["W–H 2.10 Å, order 0.14"], "charge_on_the_first_reactants_atoms_e": -0.02, "structure_Å": "W 0.00 0.00 0.00; F 0.13 -1.49 -1.04; F -2.10 -0.68 0.42; F -0.40 1.43 1.05; H 1.01 0.90 -1.00; H 0.68 -0.83 1.33; H 1.65 0.06 0.33; H -2.05 -0.04 -0.45; H -1.40 0.59 -1.17"}]}], "rates": {"°C": [100, 200, 300, 400], "log10_rate_constant_cm3_per_molecule_and_s": {"ωB97M-V": [-28.2, -24.8, -22.6, -21.0], "PW6B95-D3(BJ)": [-29.2, -25.6, -23.3, -21.6], "PBE0-D3(BJ)": [-27.6, -24.3, -22.2, -20.7], "r²SCAN-D4": [-28.2, -24.8, -22.6, -21.0], "CCSD(T)": [-28.8, -25.3, -23.0, -21.4], "range": [1.6, 1.3, 1.1, 0.9]}, "ωB97M-V_log10_chance_per_collision": [-19.4, -16.1, -13.9, -12.4], "ωB97M-V_limited_at_300_°C_by": "a saddle", "ωB97M-V_tunnelling_factor_at_the_highest_saddle": [1.1, 1.0, 1.0, 1.0]}, "run_times": ["search over shapes, conformers and spins, with the learned potential OrbMol-v2, 4 runs (2 to 7 atoms): 12 to 18 s each on 4 vCPUs (AMD EPYC, Intel Xeon).", "ωB97X-D3(BJ) relaxations and vibrations, and single points in four functionals, in PySCF, 4 runs (7 atoms): 99 to 187 s each on 8 vCPUs (AMD EPYC).", "search for forms with the ligands in other places, with the learned potential OrbMol-v2, 3 runs (7 atoms): 16 to 34 s each on 4 vCPUs (AMD EPYC, Intel Xeon).", "ωB97X-D3(BJ) relaxations and vibrations, and single points in four functionals, in PySCF, 3 runs (2 to 7 atoms): 8 to 269 s each on 4 vCPUs (AMD EPYC, Intel Xeon).", "search for a reaction's path, with the learned potential OrbMol-v2, 2 runs (9 atoms): 128 to 163 s each on 16 vCPUs (Intel Xeon).", "ωB97X-D3(BJ) saddle search and vibrations, and single points in four functionals, in PySCF (9 atoms): 869 s on 8 vCPUs (Intel Xeon).", "ωB97X-D3(BJ) relaxation of a complex, its vibrations, and single points in four functionals, in PySCF (9 atoms): 238 s on 8 vCPUs (AMD EPYC).", "ωB97X-V relaxation of a complex, its vibrations, and single points in four functionals, in PySCF (9 atoms): 466 s on 16 vCPUs (AMD EPYC).", "CCSD(T) in a triple-zeta basis, and MP2 in that and a quadruple-zeta one, in PySCF, 3 runs (7 to 9 atoms): 212 to 501 s each on 8 vCPUs (AMD EPYC).", "CCSD(T) in a triple-zeta basis, and MP2 in that and a quadruple-zeta one, in PySCF, 2 runs (2 atoms): 4 s each on 4 vCPUs (AMD EPYC)."]}